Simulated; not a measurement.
{"material": "Pm-3m HfRu(110) on Pm-3m ScF₃(110)", "family": "metals on semiconductors and insulators", "design": {"substrate": "ScF3", "film": "HfRu", "fit": 1}, "method": "One abrupt interface between two stoichiometric slabs in vacuum, at 0 K, with the film strained to the substrate. Indices are on the axes of each space group's standard setting. Each crystal was relaxed beforehand in r²SCAN+rVV10 in VASP. The learned potential PET-MAD ranked its faces and endings, and with D3 chose the arrangement, and but for magnetic metals and some other magnets set the film's thinning and inner displacements and each slab's far face, which DFT holds as they are. r²SCAN+rVV10 in our DFT code (PAW, 480 eV, dipole correction) relaxed up to 6 Å on each side of the interface, and the same atoms of each slab alone, for up to three pairs of endings. The values are those of the pair with the highest work of separation less the cost of its two cuts, which is the potential's less what the bare slabs gain in DFT. Band edges are those of the unstrained bulk crystals in HSE06, plus any spin–orbit shift from r²SCAN in VASP, lined up by the atoms' potentials in each slab's middle, and followed to the interface along any field there.", "check_against_measurements": {"summary": "The barriers were compared with published measurements on 249 pairs, whatever face was measured and with a pair's two barriers related by its measured gap, and were 0.45 eV off for electrons and 0.53 for holes (root mean square), with the largest misses on wide gaps. Their differences between two substrates under one metal beat predicting none, though for electrons only narrowly without the gaps of over 5 eV, but those between two metals on one substrate didn't: they were 0.44 eV off against 0.38, though 70% of those measured at 0.2 eV or more had the right sign. The works were compared with those of 62 pairs, mostly from liquid drops on ceramics or glass and then raised by 28% (the median by which the solid metals' calculated surface energies exceed their liquids' measured surface tensions), and were 0.76 J/m² too high on average, most of all on nitrides, SiC and diamond, and their differences were worse than predicting none (1.04 against 0.54 J/m²). The dipole is unchecked. Where two metals' barriers were calculated to differ by 0.65 eV or more, the measured difference was typically a third of that, so a ranking of metals is the calculation's, and may not hold in real contacts. The 25 electron barriers that were calculated at 0.6 eV or less, with 1.5 eV or more for holes, were 0.5 eV too low on average. About a fifth of the library was added after this comparison: most of its magnets, ordered alloys and semimetals, every crystal of over 24 atoms, and those with Pr, Nd or a noble gas. Eleven electron barriers with those metals, seven of them Cr's, were then 0.77 eV off, or 0.43 without Cr on BN, which was 2.2 eV too low. Three more were stopped unfinished.", "properties": {"electron barrier": {"bar": "missed, with an error in a change of substrate of 0.63 eV, against a bar of 0.40 and 1.31 for predicting no change", "least_change_taken_as_resolved": "0.65 eV"}, "hole barrier": {"bar": "missed, with an error in a change of substrate of 0.80 eV, against a bar of 0.40 and 1.71 for predicting no change", "least_change_taken_as_resolved": "0.8 eV"}}, "failed": {"a barrier's change between two metals on one substrate": "an error of 0.44 eV, against a bar of 0.40 and 0.38 for predicting no change", "work of separation": "an error in a change of 1.04 J/m², against a bar of 0.45 and 0.54 for predicting no change"}}, "known_limit": "Against measurements of liquid metals on crystals with a gap, this method's works of separation did worse than predicting no change. They are those of ideal, clean faces, and can be many times the measured ones, above all on diamond, SiC and nitrides.", "warnings": ["Nothing tests how far the two crystals would react in time, or whether this interface could be grown. Other faces, endings or oxygen contents can give very different values."], "caution": "Some of these results are doubtful; see the notes after them.", "substrate": {"formula": "ScF3", "space_group": "Pm-3m", "lattice_lengths_A": [4.032, 4.032, 4.032], "face": "(110)", "cells_in_the_ending": 1, "outer_planes_before_relaxing": "F, ScF at 1.4 Å, F₂ at 2.9 Å (the cut goes through a plane of F₂, and leaves it partly filled, with F)", "on_the_relaxed_bare_face": "each element's outermost atom lies at a depth of 0.0 Å for F and 1.8 Å for Sc", "hse06_gap_eV": 8.79, "r2scan_rvv10_gap_without_spin_orbit_coupling_eV": 6.98, "spin_orbit_coupling_included": false, "bare_ionisation_energy_eV": 12.96, "bare_electron_affinity_eV": 4.17}, "film": {"formula": "HfRu", "space_group": "Pm-3m", "lattice_lengths_A": [3.219, 3.219, 3.219], "face": "(110)", "cells_in_the_ending": 1, "outer_planes_before_relaxing": "HfRu, HfRu at 2.3 Å", "on_the_relaxed_bare_face": "each element's outermost atom lies at a depth of 0.0 Å for Hf and 0.1 Å for Ru", "note": "The lattice lengths are the unstrained crystal's, and the bare levels the strained film's.", "bare_work_function_eV": 4.4}, "fit": "3 cells of HfRu(110) on 2 of ScF₃(110), with [1-11] along [1-10], in 46.0 Å² and 92 atoms; the film is strained by +2.2% and +2.2% in the plane and −1.7% along its normal", "values": {"electron_barrier_eV": 2.22, "hole_barrier_eV": 6.57, "work_of_separation_J_per_m2": 1.41, "shortest_distance_across_A": 2.02, "interface_dipole_eV": -1.99}, "standard_errors": {}, "definitions": {"electron_barrier_eV": "The substrate's conduction edge less the Fermi level.", "hole_barrier_eV": "The Fermi level less the substrate's valence edge.", "work_of_separation_J_per_m2": "The energy to part the interface into two relaxed slabs, with the film still strained.", "shortest_distance_across_A": "The shortest distance between an atom of the substrate and one of the film.", "interface_dipole_eV": "How far joining raises the film's levels against the substrate's, from where a common vacuum level puts them."}, "search": ["the learned potential PET-MAD, with D3's dispersion, relaxed 32 placings, and has a work of separation of 1.57 J/m² for this one", "ScF₃ ends, before relaxing and in one cell of its face, in F, ScF at 1.4 Å, F₂ at 2.9 Å (the cut goes through a plane of F₂, and leaves it partly filled, with F)", "HfRu ends, before relaxing and in one cell of its face, in HfRu, HfRu at 2.3 Å"], "other_endings": [], "bonding": "shortest distance across 2.02 Å (Hf–F, the film's atom first); contacts within 1.17 times their covalent radii and 0.7 Å of both atoms' shortest: Hf–F 6.5 per nm² at 2.02–2.19 Å, Ru–F 2.2 per nm² at 2.29 Å, Ru–Sc 4.4 per nm² at 2.77–3.02 Å", "structure": {"cell_A": [[0.0, 5.701, 0.0], [-8.063, 0.0, 0.0], [0.0, 0.0, 46.08]], "symbols": "F Sc F F F Sc F F F Sc F F F Sc F F F Sc F F F Sc F F F Sc F F F Sc F F F Sc F F F Sc F F F Sc F F F Sc F F F Sc F F F Sc F F Hf Ru Hf Ru Hf Ru Hf Ru Hf Ru Hf Ru Hf Ru Hf Ru Hf Ru Hf Ru Hf Ru Hf Ru Hf Ru Hf Ru Hf Ru Hf Ru Hf Ru Hf Ru", "substrate_atoms": 56, "positions_from_the_learned_potential_A": [[-4.03, 0.72, 6.79], [-4.03, 0.01, 8.48], [-2.01, 5.47, 8.51], [-4.03, 4.08, 9.71], [-4.03, 1.38, 9.88], [-4.03, 2.85, 11.27], [-2.01, 2.85, 11.29], [-4.03, 1.43, 12.69], [-4.03, 4.28, 12.69], [-4.03, 0.0, 14.11], [-2.02, 0.0, 14.11], [-4.03, 4.28, 15.54], [-4.03, 1.43, 15.54], [-4.03, 2.85, 16.96], [-2.02, 2.85, 16.96], [-4.03, 1.43, 18.39], [-4.03, 4.28, 18.39], [-4.03, 0.0, 19.81], [-2.02, 0.0, 19.81], [-4.03, 4.28, 21.24], [-4.03, 1.43, 21.24], [-3.98, 2.8, 22.62], [-2.0, 3.0, 22.53], [-3.62, 1.12, 23.78], [-3.86, 3.93, 24.31], [-4.09, 5.62, 25.31], [-1.98, 5.59, 25.78], [-4.54, 1.79, 26.01], [-0.0, 0.72, 6.79], [-8.06, 0.01, 8.48], [-6.04, 5.47, 8.51], [-0.0, 4.08, 9.71], [-8.06, 1.38, 9.88], [-8.06, 2.85, 11.27], [-6.04, 2.85, 11.29], [0.0, 1.43, 12.69], [0.0, 4.28, 12.69], [0.0, 0.0, 14.11], [-6.05, 0.0, 14.11], [0.0, 4.28, 15.54], [0.0, 1.43, 15.54], [0.0, 2.85, 16.96], [-6.05, 2.85, 16.96], [0.0, 1.43, 18.39], [0.0, 4.28, 18.39], [0.0, 0.0, 19.81], [-6.05, 0.0, 19.81], [0.0, 4.28, 21.24], [0.0, 1.43, 21.24], [-0.0, 2.88, 22.63], [-6.03, 2.8, 22.84], [-0.35, 1.43, 24.01], [-0.12, 4.19, 24.26], [-7.91, 0.13, 25.38], [-6.02, 5.59, 24.83], [-7.22, 2.03, 26.38], [-3.3, 3.49, 39.29], [-5.99, 2.54, 39.1], [-4.64, 1.59, 37.07], [-4.65, 4.44, 37.03], [-3.3, 3.49, 34.77], [-5.99, 2.54, 34.77], [-4.65, 1.59, 32.53], [-4.65, 4.44, 32.55], [-3.3, 3.51, 30.27], [-6.01, 2.54, 30.24], [-4.55, 1.63, 28.02], [-4.64, 4.54, 28.17], [-5.98, 5.39, 39.29], [-0.61, 4.44, 39.1], [-7.33, 3.49, 37.07], [-7.33, 0.64, 37.03], [-5.99, 5.39, 34.77], [-0.61, 4.44, 34.77], [-7.33, 3.49, 32.53], [-7.33, 0.64, 32.55], [-5.99, 5.39, 30.23], [-0.59, 4.45, 30.28], [-7.36, 3.47, 27.96], [-7.42, 0.53, 28.1], [-0.61, 1.59, 39.29], [-3.3, 0.64, 39.1], [-1.96, 5.39, 37.07], [-1.96, 2.54, 37.03], [-0.61, 1.59, 34.77], [-3.3, 0.64, 34.77], [-1.96, 5.39, 32.54], [-1.95, 2.55, 32.55], [-0.63, 1.58, 30.27], [-3.29, 0.63, 30.32], [-1.99, 5.34, 27.94], [-1.96, 2.52, 28.29]], "relaxed_positions_A": [[-4.03, 0.72, 6.79], [-4.03, 0.01, 8.48], [-2.01, 5.47, 8.51], [-4.03, 4.08, 9.71], [-4.03, 1.38, 9.88], [-4.03, 2.85, 11.27], [-2.01, 2.85, 11.29], [-4.03, 1.43, 12.69], [-4.03, 4.28, 12.69], [-4.03, 0.0, 14.11], [-2.02, 0.0, 14.11], [-4.03, 4.28, 15.54], [-4.03, 1.43, 15.54], [-4.03, 2.85, 16.96], [-2.02, 2.85, 16.96], [-4.03, 1.43, 18.39], [-4.03, 4.28, 18.39], [-4.03, 0.0, 19.81], [-2.02, 0.0, 19.81], [-4.03, 4.28, 21.24], [-4.03, 1.43, 21.24], [-3.98, 2.77, 22.66], [-2.0, 2.99, 22.48], [-3.62, 1.1, 23.74], [-3.83, 3.94, 24.28], [-4.13, 5.59, 25.33], [-1.99, 5.68, 25.78], [-4.53, 1.78, 25.96], [-0.0, 0.72, 6.79], [-8.06, 0.01, 8.48], [-6.04, 5.47, 8.51], [-0.0, 4.08, 9.71], [-8.06, 1.38, 9.88], [-8.06, 2.85, 11.27], [-6.04, 2.85, 11.29], [0.0, 1.43, 12.69], [0.0, 4.28, 12.69], [0.0, 0.0, 14.11], [-6.05, 0.0, 14.11], [0.0, 4.28, 15.54], [0.0, 1.43, 15.54], [0.0, 2.85, 16.96], [-6.05, 2.85, 16.96], [0.0, 1.43, 18.39], [0.0, 4.28, 18.39], [0.0, 0.0, 19.81], [-6.05, 0.0, 19.81], [0.0, 4.28, 21.24], [0.0, 1.43, 21.24], [-0.01, 2.89, 22.66], [-6.04, 2.81, 22.81], [-0.38, 1.47, 24.01], [-0.13, 4.23, 24.24], [-7.9, 0.17, 25.39], [-6.04, 5.65, 24.69], [-7.19, 2.06, 26.37], [-3.3, 3.57, 39.23], [-5.99, 2.62, 39.05], [-4.64, 1.67, 37.01], [-4.65, 4.52, 36.97], [-3.3, 3.57, 34.72], [-5.99, 2.62, 34.72], [-4.65, 1.67, 32.48], [-4.66, 4.52, 32.51], [-3.3, 3.59, 30.25], [-6.02, 2.62, 30.24], [-4.57, 1.74, 27.98], [-4.64, 4.59, 28.13], [-5.99, 5.47, 39.23], [-0.61, 4.52, 39.05], [-7.33, 3.57, 37.01], [-7.33, 0.72, 36.97], [-5.99, 5.47, 34.72], [-0.62, 4.52, 34.72], [-7.33, 3.58, 32.48], [-7.33, 0.72, 32.5], [-5.99, 5.48, 30.2], [-0.6, 4.53, 30.26], [-7.3, 3.55, 27.96], [-7.46, 0.59, 28.1], [-0.61, 1.67, 39.23], [-3.3, 0.72, 39.05], [-1.96, 5.47, 37.01], [-1.96, 2.62, 36.97], [-0.62, 1.67, 34.72], [-3.3, 0.72, 34.72], [-1.96, 5.47, 32.49], [-1.96, 2.63, 32.5], [-0.63, 1.66, 30.24], [-3.3, 0.72, 30.29], [-1.99, 5.43, 27.94], [-1.98, 2.62, 28.25]], "largest_force_eV_per_A": 0.064}, "notes_on_the_results": {"warnings": ["ScF₃'s bare levels, and so the dipole, are those of its partly filled plane, and may be far from a real surface's. So may the line-up, where the crystals hardly bond.", "The joined cell has rearranged, moving an atom of F in ScF₃ by 1.2 Å, and another search could end elsewhere.", "Alone, the slab of ScF₃ has rearranged, moving an atom of F by 1.4 Å. Its bare levels are that slab's, and the work is measured against it."]}, "run_times": ["structure search with the learned potential PET-MAD and D3 (92 atoms): 158 s on 16 vCPUs (AMD EPYC).", "r²SCAN+rVV10 potentials and edges of a bulk crystal in our DFT code (4 atoms): 6 s on 16 vCPUs (AMD EPYC).", "HSE06 band edges of a bulk crystal in our DFT code (4 atoms): 5 s on 16 vCPUs (AMD EPYC).", "r²SCAN+rVV10 relaxation of a slab in our DFT code, 3 runs (36 to 92 atoms): 43 to 542 s each on 16 vCPUs (AMD EPYC, Intel Xeon).", "r²SCAN+rVV10 single point of a slab in our DFT code, 3 runs (36 to 92 atoms): 67 to 508 s each on 16 vCPUs (Intel Xeon)."]}